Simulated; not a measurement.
{"reaction": "SiCl4 + CH3 → SiCl3 + CH3Cl", "what": "Abstraction in the gas: CH3 takes Cl from Si.", "about": "One reaction of two uncharged molecules in the gas. The first is a precursor for atomic layer or chemical vapour deposition, a fragment of one or the product of its earlier exchanges, and the other a co-reactant, etchant, by-product or radical that it may meet. Such reactions run where doses overlap, and are only analogues of those on a surface. The reaction was listed by rule, so the same pair may react faster in another way, and its molecules may never have been made. Each is taken as a monomer, though some, such as BH3 and many of Al's, dimerise. Formulas show which atoms are joined, and no multiple bonds.", "method": {"program": "PySCF 2.15.1, in Gaussian basis sets with density fitting. Elements beyond Kr have scalar-relativistic core potentials, and lighter ones no relativity.", "search": "The learned potential OrbMol-v2 searched each molecule's shapes, conformers and spins. It sought the path from random guesses with the bonds half made, and by drawing the free molecules together, and followed each saddle down on both sides. Isomers of one complex are taken to interconvert freely.", "structures": "The lowest few forms of each molecule and the lowest path's saddles were relaxed in ωB97X-D3(BJ), in def2-TZVP with def2-SVP on C and H. So were that path's intermediates, and the reactants' complex and the deepest one where the potential binds them by over 34 kJ/mol, in one whole spin. That functional also gave the harmonic vibrations (by finite differences), the dipoles, the Mayer bond orders and the Hirshfeld charges, whose free atoms are spherical, spin-restricted Hartree–Fock ones.", "energies": "Single points on those structures in def2-TZVPD, with no counterpoise correction. ωB97M-V is the main method, and each molecule has the spin that is lowest in it. Open shells are unrestricted, and so is a singlet saddle, pair's complex or molecule with a partly filled d shell, where ωB97X-D3(BJ) finds that lower. Those states were tested for stability only in that functional, from which the others start. The d⁰ molecules of Cr, Ru and Os were tested too, unless a doubt says otherwise, but are taken as open shells only where all four functionals prefer that by 8 kJ/mol or more, since exact exchange favours it. Other singlet molecules are restricted and untested. r²SCAN has no exact exchange, and usually puts barriers too low. Spin–orbit coupling is left out, but for the levels of free O, OH and halogen atoms, which are from separate first-order PBE0 runs in our DFT code.", "CCSD(T)": "On restricted Hartree–Fock orbitals with a frozen core, in def2-TZVPP, plus MP2's change on going to def2-QZVPP. It isn't extrapolated to a complete basis. Transition metals' outer s and p shells, and the d shells of Ga to Br and In to I, are correlated in these valence bases with no counterpoise correction, which overbinds their saddles and complexes (by up to 26 kJ/mol, or 39%, in a few tests in MP2).", "thermal_terms": "Ideal gases at 1 bar, of rigid rotors with unscaled harmonic vibrations, each in one conformer. The entropy of modes under about 100 cm⁻¹ is damped by Grimme's formula. All the methods share these terms.", "rates": "Transition-state theory from the free reactants over each saddle, with Eckart's tunnelling. That is in series with their meeting, as hard spheres 5 Å across, and with the products' parting, by detailed balance with such a meeting (or for a single product, with its falling apart at kT/h). They're forward rates, in the limit of high pressure, with any complex in a steady state. An error of 10 kJ/mol changes one eightfold at 300 °C. The shared entropies' error can be tenfold too, and isn't in the spread."}, "known_errors": ["Against measurements on small molecules, ωB97M-V missed three of our five marks. Its reaction enthalpies are off by 7 kJ/mol on average (8%) in 27 cases with no transition metal, which passed, and by 20 (24%) in 14 with one, which missed. Its 16 rates of abstraction are off threefold on average, which passed. Its 12 other rates are off twentyfold, and their changes between like cases by 106%, which missed. The worst are its only two of transition metals: Ti(NMe2)4 with NH3 is ten million times too slow, for no known reason, and Fe(CO)4 with H2, which changes spin, 20,000 times too fast. Its 20 activation energies are off by 7 kJ/mol (42%), which missed. In that order CCSD(T), which lacks that Ti case, is off by 6%, 16%, elevenfold, eightfold and 21%. Four more cases have no calculated rate. Nearly all the rates are of silanes and germanes, and none is of Mo, W, Ru, Rh or Ir, nor of an exchange between centres, a silylation, an addition to an oxo or a transfer of O.", "In 47 random cases with a rate, most of them small, a separate search from other random starts gave one over ten times higher in 1 (2%), by 300,000 times, and over ten times lower in 2.", "DFT refines only the potential's lowest saddle for a stage, unless that fails. "], "molecules": {"SiCl4": {"spin": "singlet", "reacting_bonds": ["Si–Cl 2.02 Å, order 1.25"], "charges_e": ["Si +0.34"], "dipole_D": 0.01, "symmetry_number": 12}, "CH3": {"spin": "doublet", "dipole_D": 0.0, "symmetry_number": 6}, "SiCl3": {"spin": "doublet", "dipole_D": 0.59, "symmetry_number": 3}, "CH3Cl": {"spin": "singlet", "reacting_bonds": ["C–Cl 1.77 Å, order 0.97"], "charges_e": ["C -0.08"], "dipole_D": 1.95, "symmetry_number": 3}}, "reaction_enthalpy_at_298_K_kJ_mol": {"ωB97M-V": 109.3, "PW6B95-D3(BJ)": 95.3, "PBE0-D3(BJ)": 95.6, "r²SCAN-D4": 108.2, "CCSD(T)": 111.3, "range": "16.0 kJ/mol, 15% of their mean size", "signs": "agree"}, "of_which_zero_point_kJ_mol": 15.8, "reaction_entropy_at_298_K_J_mol_K": 27.2, "ωB97M-V_reaction_free_energy_at_1_bar_kJ_mol": {"100 °C": 99.2, "200 °C": 97.0, "300 °C": 95.0, "400 °C": 93.3}, "paths": [{"whole_spin": "doublet", "tries": 192, "path": "The lowest found. A lower one may exist.", "stages": [{"saddle_between": "the reactants' complex and the products' complex, by descents in DFT", "imaginary_mode_cm-1": "404i", "enthalpy_over_the_free_reactants_at_298_K_kJ_mol": {"ωB97M-V": 132.8, "PW6B95-D3(BJ)": 113.0, "PBE0-D3(BJ)": 109.0, "r²SCAN-D4": 111.6, "CCSD(T)": 136.9, "range": "27.9 kJ/mol, 23% of their mean size", "signs": "agree"}, "of_which_zero_point_kJ_mol": 12.4, "entropy_at_298_K_J_mol_K": -112.7, "parting": ["Si–Cl 2.39 Å, order 0.70"], "forming": ["C–Cl 1.95 Å, order 0.65"], "charge_on_the_first_reactants_atoms_e": -0.09, "spin_on_them": 0.67, "structure_Å": "Cl 0.00 0.00 0.00; Si 1.41 -1.45 0.27; Cl 0.37 -3.51 0.89; Cl 2.70 -0.85 1.73; Cl 2.45 -1.68 -1.47; C -0.45 -5.20 1.40; H -0.03 -5.95 0.73; H -0.17 -5.36 2.45; H -1.53 -5.06 1.26"}]}], "rates": {"°C": [100, 200, 300, 400], "log10_rate_constant_cm3_per_molecule_and_s": {"ωB97M-V": [-31.0, -27.0, -24.5, -22.7], "PW6B95-D3(BJ)": [-28.2, -24.9, -22.7, -21.1], "PBE0-D3(BJ)": [-27.7, -24.4, -22.3, -20.8], "r²SCAN-D4": [-28.0, -24.7, -22.6, -21.0], "CCSD(T)": [-31.6, -27.5, -24.9, -23.0], "range": [3.9, 3.1, 2.6, 2.2]}, "ωB97M-V_log10_chance_per_collision": [-21.8, -17.9, -15.3, -13.6], "ωB97M-V_limited_at_300_°C_by": "a saddle", "ωB97M-V_tunnelling_factor_at_the_highest_saddle": [1.1, 1.1, 1.0, 1.0]}, "run_times": ["search over shapes, conformers and spins, with the learned potential OrbMol-v2, 4 runs (4 to 5 atoms): 10 to 14 s each on 4 vCPUs (AMD EPYC, Intel Xeon).", "ωB97X-D3(BJ) relaxations and vibrations, and single points in four functionals, in PySCF (5 atoms): 105 s on 8 vCPUs (AMD EPYC).", "ωB97X-D3(BJ) relaxations and vibrations, and single points in four functionals, in PySCF, 3 runs (4 to 5 atoms): 17 to 217 s each on 4 vCPUs (AMD EPYC).", "search for a reaction's path, with the learned potential OrbMol-v2, 2 runs (9 atoms): 103 to 130 s each on 16 vCPUs (Intel Xeon).", "ωB97X-D3(BJ) saddle search and vibrations, and single points in four functionals, in PySCF (9 atoms): 1,484 s on 8 vCPUs (AMD EPYC).", "CCSD(T) in a triple-zeta basis, and MP2 in that and a quadruple-zeta one, in PySCF (9 atoms): 2,010 s on 16 vCPUs (AMD EPYC).", "CCSD(T) in a triple-zeta basis, and MP2 in that and a quadruple-zeta one, in PySCF, 2 runs (4 to 5 atoms): 164 to 302 s each on 8 vCPUs (AMD EPYC).", "CCSD(T) in a triple-zeta basis, and MP2 in that and a quadruple-zeta one, in PySCF, 2 runs (4 to 5 atoms): 11 to 18 s each on 4 vCPUs (AMD EPYC)."]}